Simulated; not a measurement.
{"formula": "Y2Au6Al3", "space_group": "R-3c", "property": "plasma frequency and Fermi velocity", "method": {"name": "r²SCAN", "program": "The DFT code and BoltzTraP2 26.3.1", "known_error": "In our tests on 28 metals, its plasma frequencies missed the measured ones by 13% in the median and were mostly too high, most of all in the magnets Fe and FeSn, at 1.7 and 2.6 times the measured."}, "notes": ["BoltzTraP2 interpolated the bands from 1064 irreducible k-points. The sums over the Fermi surface are at 300 K, without spin–orbit coupling. The plasma frequency is Drude's, unscreened. All electrons are taken to have one mean free path λ, which isn't calculated. Correlations that make electrons heavier are left out."], "values": {"plasma_frequency_eV": 2.9, "rms_fermi_velocity_1e5_m_per_s": 3.88, "resistivity_times_mean_free_path_1e-16_ohm_m2": 25.6, "lowest_plasma_frequency_eV": 2.66, "highest_plasma_frequency_eV": 3.33, "resistivity_times_mean_free_path_along_best_axis_1e-16_ohm_m2": 21.7, "resistivity_times_mean_free_path_along_worst_axis_1e-16_ohm_m2": 28.1}, "structure": {"cell": {"a": 8.178, "c": 21.84}, "sites": [["Y", "12c", 0, 0, 0.0902], ["Au", "36f", 0.0139, 0.3653, 0.3507], ["Al", "18e", 0.2003, 0, 0.25]], "relaxed_in": "r²SCAN", "starting_structure": "a guess, made by putting other elements into another crystal's structure, and relaxing or resizing it with learned potentials"}, "ground_state": {"method": "r²SCAN", "program": "dft", "energy_above_hull_meV_per_atom": 0, "magnetic_order": "none"}, "notes_on_the_results": {"notes": ["The plasma frequency is 2.66 eV in the ab plane and 3.33 along c, with a root mean square of 2.90. On their own k-mesh, these sums have 0.41 states per eV and atom at the Fermi level.", "The resistivity times λ is 28.1 × 10⁻¹⁶ Ω m² in the ab plane and 21.7 along c, with a harmonic mean of 25.6."]}, "run_times": {"this_property": ["r²SCAN single point with band energies, 10 runs (22 atoms, 5×5×5 k-mesh): from 19 s (bands at 65 k-points) to 1.9 min (bands at 532 k-points) on 16 vCPUs, summing to 12 min.", "BoltzTraP2, band interpolation and Boltzmann transport, 5 runs (22 atoms): from 4 s (7 bands, 32 irreducible k-points) to 12 s (8 bands, 1,064 irreducible k-points) on 4 vCPUs (AMD EPYC), summing to 32 s.", "Together these used 3.3 vCPU-hours."]}}